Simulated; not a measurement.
{"formula": "V13Al3", "space_group": "Amm2", "property": "orbital make-up of the electronic states", "method": {"name": "r²SCAN, with Löwdin's projections of the states", "program": "our DFT code", "known_error": "In our tests on 61 crystals, our DFT code and VASP agreed within 0.05 eV on a centre and 1 point on a share nine times in ten, but another choice of orbitals often changes a share by 10 to 60% of itself, and typically moves a centre by 0.1 eV, or by 0.3 for an early metal's d and 0.7 for a metal's p."}, "notes": ["Our DFT code projects the states on free atoms' orbitals, made orthogonal by Löwdin's method, and our own script averages over energy, so counts and shares are approximate.", "A shell's centre is the mean energy of the middle 80% of its filled states, over all its element's atoms, and its marks are the means around their 10% and 90% points. Its count includes its share of the bonds, so a formally empty shell has one too.", "Energies are from the Fermi level, and states are counted down to −17 eV. A shell may have gaps between its marks, so its centre is a mean and needn't be a level. Weight in a distant band can pull a mark far out, and the centre too.", "Densities of states are of both spins, and are converged to about 5%, except beside narrow peaks and in dips. Those at the Fermi level are averaged over about 0.1 eV, so beside a steep edge they take in its tail.", "The rest of the states lies in shells that aren't named, such as most elements' outer s, or in no orbital, as between the atoms. Most metals' empty p shells aren't projected on, so their neighbours' counts and shares take in part of that weight.", "The remaining notes are on the crystal's structure and ground state.", "r²SCAN can give a metal moments that are too large, or that the real one lacks, and can choose the wrong order.", "r²SCAN's large moments on V made several metals' volumes over 5% too large in our tests."], "values": {"filled_shells": {"V 3d": {"electrons_per_atom": 3.9, "centre_eV": -1.72, "lower_mark_eV": -3.3, "upper_mark_eV": -0.6}, "Al 3p": {"electrons_per_atom": 2.7, "centre_eV": -2.85, "lower_mark_eV": -5.3, "upper_mark_eV": -0.8}}, "states_at_the_fermi_level_per_eV_per_atom": 0.76, "mean_states_per_eV_per_atom_in_ranges_from_the_fermi_level": {"−1.5 to 0 eV": 1.16, "−0.3 to 0 eV": 0.49, "0 to 0.3 eV": 0.86, "0 to 1.5 eV": 0.96}, "shares_at_the_fermi_level_percent": {"V 3d": 90, "Al 3p": 3, "the rest": 7}, "states_at_the_fermi_level_per_eV_per_atom_of_its_element": {"V 3d": 0.84, "Al 3p": 0.12}}, "structure": {"cell": {"a": 8.526, "b": 6.047, "c": 8.707}, "sites": [["V", "2a", 0, 0, 0], ["V", "2a", 0, 0, 0.4831], ["V", "2b", 0.5, 0, 0.0088], ["V", "4c", 0.253, 0, 0.7405], ["V", "4d", 0, 0.2301, 0.7418], ["V", "4e", 0.5, 0.2642, 0.2569], ["V", "8f", 0.2428, 0.2572, 0.4908], ["Al", "2b", 0.5, 0, 0.5032], ["Al", "4c", 0.2477, 0, 0.2424]], "relaxed_in": "r²SCAN", "starting_structure": "a guess, made by putting other elements into another crystal's structure, and relaxing or resizing it with learned potentials"}, "ground_state": {"method": "r²SCAN", "program": "our DFT code", "energy_above_hull_meV_per_atom": 27, "magnetic_order": "antiferromagnetic"}, "notes_on_the_results": {"notes": ["Within 1.5 eV of the Fermi level the density of states, per eV and atom and averaged over about 0.1 eV, is highest (1.82) at −1.30 eV. It stays above half of that from −2.98 to −0.53 eV, which reaches beyond those 1.5 eV. Within 1.5 eV of the Fermi level it is lowest (0.40) at −0.25 eV.", "The remaining notes are on the crystal's structure and ground state.", "An estimate puts this formula's other structure higher. It rests on a stored DFT result in our DFT code's r²SCAN."]}, "run_times": {"this_property": ["Our DFT code, r²SCAN single point with density of states (32 atoms, 96 k-points, 704-point k-mesh for the density of states, spin-polarised): 14 min on 16 vCPUs (AMD EPYC)."]}}